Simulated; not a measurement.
{"formula": "CaYAg10", "space_group": "Pmmm", "property": "plasma frequency and Fermi velocity", "method": {"name": "r²SCAN", "program": "The DFT code and BoltzTraP2 26.3.1", "known_error": "In our tests on 28 metals, its plasma frequencies missed the measured ones by 13% in the median and were mostly too high, most of all in the magnets Fe and FeSn, at 1.7 and 2.6 times the measured."}, "notes": ["BoltzTraP2 interpolated the bands from 14196 irreducible k-points. The sums over the Fermi surface are at 300 K, without spin–orbit coupling. The plasma frequency is Drude's, unscreened. All electrons are taken to have one mean free path λ, which isn't calculated. Correlations that make electrons heavier are left out."], "structure": {"cell": {"a": 4.64, "b": 5.543, "c": 9.571}, "sites": [["Ca", "1a", 0, 0, 0], ["Y", "1g", 0, 0.5, 0.5], ["Ag", "1d", 0.5, 0, 0.5], ["Ag", "1f", 0.5, 0.5, 0], ["Ag", "2q", 0, 0, 0.335], ["Ag", "2r", 0, 0.5, 0.1696], ["Ag", "4v", 0.5, 0.2526, 0.2535]], "relaxed_in": "r²SCAN", "starting_structure": "a guess, made by putting other elements into a known structure and scaling its cell"}, "values": {"plasma_frequency_eV": 5.34, "rms_fermi_velocity_1e5_m_per_s": 6.92, "resistivity_times_mean_free_path_1e-16_ohm_m2": 13.5, "lowest_plasma_frequency_eV": 4.2, "highest_plasma_frequency_eV": 6.74, "resistivity_times_mean_free_path_along_best_axis_1e-16_ohm_m2": 9.5, "resistivity_times_mean_free_path_along_worst_axis_1e-16_ohm_m2": 18.6}, "ground_state": {"method": "r²SCAN", "program": "dft", "energy_above_hull_meV_per_atom": 51, "magnetic_order": "none"}, "notes_on_the_results": {"notes": ["The plasma frequency is 6.74 eV along a, 4.73 along c and 4.20 along b, with a root mean square of 5.34. On their own k-mesh, these sums have 0.47 states per eV and atom at the Fermi level.", "The resistivity times λ is 9.50 × 10⁻¹⁶ Ω m² along a, 15.6 along c and 18.6 along b, with a harmonic mean of 13.5."]}, "run_times": {"this_property": ["r²SCAN single point with band energies, 45 runs (12 atoms, 180 k-points): from 7 s (bands at 69 k-points) to 74 s (bands at 680 k-points) on 16 vCPUs, summing to 29 min.", "BoltzTraP2, band interpolation and Boltzmann transport, 5 runs (12 atoms, 8 bands): from 6 s (69 irreducible k-points) to 38 s (2,595 irreducible k-points) on 4 vCPUs (AMD EPYC), summing to 70 s.", "BoltzTraP2, band interpolation and Boltzmann transport, 2 runs (12 atoms, 8 bands): 4.0 min (6,800 irreducible k-points) and 13 min (14,196 irreducible k-points) on 32 vCPUs (AMD EPYC).", "Together these used 17 vCPU-hours."]}}